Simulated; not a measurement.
{"formula": "La3NiGeS7", "space_group": "P1", "property": "altermagnetism and spin splitting", "method": {"name": "r²SCAN", "program": "dft", "known_error": "Its classing of a given order agreed with a second analysis for all 137 antiferromagnets in our tests, so it is as sure as the calculated order and structure."}, "notes": ["The remaining notes are on the crystal's structure and ground state.", "r²SCAN can choose the wrong magnetic order, or give one to a crystal that really has none."], "caution": "The crystal's structure or ground state is in some doubt; see the notes after the results.", "values": {"is_altermagnet": false, "largest_spin_moment_within_a_sphere_μB": 1.02}, "structure": {"cell": {"a": 5.9, "b": 10.365, "c": 10.368, "alpha": 60.11, "beta": 89.91, "gamma": 89.92}, "sites": [["La", "1a", 0, 0, 0], ["La", "1a", 0, 0.8979, 0.5207], ["La", "1a", 0.4937, 0.5381, 0.747], ["La", "1a", 0.4951, 0.6458, 0.2336], ["La", "1a", 0.4977, 0.1291, 0.6435], ["La", "1a", 0.9994, 0.4174, 0.1039], ["Ni", "1a", 0.5653, 0.7673, 0.8746], ["Ni", "1a", 0.9905, 0.7728, 0.8752], ["Ge", "1a", 0.418, 0.1056, 0.2084], ["Ge", "1a", 0.9111, 0.4384, 0.5416], ["S", "1a", 0.0112, 0.6132, 0.7884], ["S", "1a", 0.0123, 0.6848, 0.1215], ["S", "1a", 0.013, 0.0182, 0.7149], ["S", "1a", 0.2683, 0.1864, 0.3525], ["S", "1a", 0.2702, 0.2492, 0.983], ["S", "1a", 0.2702, 0.8805, 0.2886], ["S", "1a", 0.2816, 0.4382, 0.5412], ["S", "1a", 0.5161, 0.9271, 0.9594], ["S", "1a", 0.517, 0.525, 0.0356], ["S", "1a", 0.5183, 0.8604, 0.6295], ["S", "1a", 0.7645, 0.358, 0.3971], ["S", "1a", 0.7642, 0.6637, 0.4616], ["S", "1a", 0.7652, 0.2937, 0.767], ["S", "1a", 0.7876, 0.1048, 0.2079]], "relaxed_in": "r²SCAN", "starting_structure": "a guess, made by putting other elements into another crystal's structure, and relaxing or resizing it with learned potentials"}, "ground_state": {"method": "r²SCAN", "program": "dft", "energy_above_hull_meV_per_atom": 15, "magnetic_order": "antiferromagnetic"}, "notes_on_the_results": {"notes": ["In the calculated order, spins are parallel out to 2.51 Å, and opposed in all of the Ni1–Ni2 pairs at 3.39 Å. An element's sites are numbered as they come in the structure. The real crystal's pattern can be another.", "It isn't an altermagnet, since a translation takes one spin's atoms to the other's, which makes the two spins' bands the same at every k-point. None of the orders that were searched is one.", "The remaining notes are on the crystal's structure and ground state.", "The crystal's relaxation began in space group P6_3 with 24 atoms in the primitive cell, and didn't keep that symmetry.", "Without a U, the gap in r²SCAN of a compound with moments on an open d shell can be several times too narrow."]}}